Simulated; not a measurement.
{"series": "added HCl, on bare α-quartz SiO₂(0001), closed by siloxane bridges", "what_changes": "the coverage", "about": "These values are gathered from the members' own records, and the series may have further members that aren't given here. A pair of members is compared in the methods that have both. The methods disagree on it if two put it in opposite orders, each by more than any stated margin, and it's otherwise too close to tell if one is within that margin. Signs are counted likewise. A percentage is null where the mean size is within the margin. Agreement between methods doesn't show that they're right.", "quantities": [{"quantity": "the mean energy of HCl(g) → HCl(surface, split or whole), in eV", "methods_and_checks": ["r²SCAN+rVV10, on the lowest structures that a search on learned potentials and DFT's relaxations found. A mean or a change counts from the starting surface. RPBE, rev-vdW-DF2 and HSE06 are single points on the r²SCAN+rVV10 structures and lattice, and of those only rev-vdW-DF2 has dispersion. The cell keeps the untreated lattice, so a modified layer can be strained. Energies have no zero-point, thermal or spin–orbit terms, and none is a barrier. These values haven't been checked against measurements."], "members": [{"member": "0.7 per nm², or 1/7 for each (1×1) cell of the unreconstructed face", "note": "Back bonds broken in the cell: 1. Added atoms that lie beneath a neighbour, other than H on N, O or a halogen: 0. Atoms other than H, N, O, S and halogens that lie over 1.2 Å from the starting places that they best match: 1 Si (up to 1.4 Å). Still whole: 0 of the 1 HCl.", "r²SCAN+rVV10": -0.85, "RPBE": -0.68, "rev-vdW-DF2": -0.84, "HSE06": -0.72}, {"member": "1.4 per nm², or 2/7 for each (1×1) cell of the unreconstructed face", "note": "Back bonds broken in the cell: 2. Added atoms that lie beneath a neighbour, other than H on N, O or a halogen: 0. Atoms other than H, N, O, S and halogens that lie over 1.2 Å from the starting places that they best match: 2 Si (up to 1.4 Å). Still whole: 0 of the 2 HCl.", "r²SCAN+rVV10": -0.84, "RPBE": -0.66, "rev-vdW-DF2": -0.83, "HSE06": -0.7}, {"member": "2.8 per nm², or 4/7 for each (1×1) cell of the unreconstructed face", "note": "Back bonds broken in the cell: 4. Added atoms that lie beneath a neighbour, other than H on N, O or a halogen: 0. Atoms other than H, N, O, S and halogens that lie over 1.2 Å from the starting places that they best match: 4 Si (up to 1.4 Å). Still whole: 0 of the 4 HCl.", "r²SCAN+rVV10": -0.76, "RPBE": -0.56, "rev-vdW-DF2": -0.75, "HSE06": -0.61}, {"member": "3.5 per nm², or 5/7 for each (1×1) cell of the unreconstructed face", "note": "Back bonds broken in the cell: 20. Added atoms that lie beneath a neighbour, other than H on N, O or a halogen: 0. Atoms other than H, N, O, S and halogens that lie over 1.2 Å from the starting places that they best match: 14 Si (up to 3.0 Å). With so many moved, another matching of the atoms could give far fewer broken and new bonds. Still whole: 0 of the 5 HCl. New bonds among the surface's own atoms: 15 Si–O.", "r²SCAN+rVV10": -0.76, "RPBE": -0.52, "rev-vdW-DF2": -0.77, "HSE06": -0.53}, {"member": "4.9 per nm², or 1 for each (1×1) cell of the unreconstructed face", "note": "Back bonds broken in the cell: 14. Added atoms that lie beneath a neighbour, other than H on N, O or a halogen: 0. Atoms other than H, N, O, S and halogens that lie over 1.2 Å from the starting places that they best match: 14 Si (up to 2.6 Å). With so many moved, another matching of the atoms could give far fewer broken and new bonds. Still whole: 0 of the 7 HCl. New bonds among the surface's own atoms: 7 Si–O.", "r²SCAN+rVV10": -0.8, "RPBE": -0.43, "rev-vdW-DF2": -0.77, "HSE06": -0.54}, {"member": "7.0 per nm², or 10/7 for each (1×1) cell of the unreconstructed face", "note": "Back bonds broken in the cell: 20. Added atoms that lie beneath a neighbour, other than H on N, O or a halogen: 0. Atoms other than H, N, O, S and halogens that lie over 1.2 Å from the starting places that they best match: 14 Si (up to 2.8 Å). With so many moved, another matching of the atoms could give far fewer broken and new bonds. Still whole: 3 of the 10 HCl. New bonds among the surface's own atoms: 13 Si–O.", "r²SCAN+rVV10": -0.63, "RPBE": -0.28, "rev-vdW-DF2": -0.6, "HSE06": -0.39}], "agreement": {"margin": 0.03, "all methods": {"on_each_member's_sign": {"agree": 6, "disagree": 0}, "on_each_pair's_order": {"agree": 11, "disagree": 2, "too_close_to_tell": 2}}, "RPBE against r²SCAN+rVV10": {"on_each_member's_sign": {"agree": 6, "disagree": 0}, "on_each_pair's_order": {"agree": 11, "disagree": 2, "too_close_to_tell": 2}, "mean_difference": 0.252, "mean_absolute_difference_as_percent_of_the_mean_size": 32.5, "mean_absolute_difference_in_changes_between_members_as_percent_of_their_mean_size": 112.3}, "rev-vdW-DF2 against r²SCAN+rVV10": {"on_each_member's_sign": {"agree": 6, "disagree": 0}, "on_each_pair's_order": {"agree": 11, "disagree": 0, "too_close_to_tell": 4}, "mean_difference": 0.0133, "mean_absolute_difference_as_percent_of_the_mean_size": 2.2, "mean_absolute_difference_in_changes_between_members_as_percent_of_their_mean_size": 18.8}, "HSE06 against r²SCAN+rVV10": {"on_each_member's_sign": {"agree": 6, "disagree": 0}, "on_each_pair's_order": {"agree": 11, "disagree": 1, "too_close_to_tell": 3}, "mean_difference": 0.192, "mean_absolute_difference_as_percent_of_the_mean_size": 24.8, "mean_absolute_difference_in_changes_between_members_as_percent_of_their_mean_size": 74.6}}}, {"quantity": "the rise of the vacuum level over the slab's inside, in eV", "methods_and_checks": ["r²SCAN+rVV10, on the lowest structures that a search on learned potentials and DFT's relaxations found. A mean or a change counts from the starting surface. RPBE, rev-vdW-DF2 and HSE06 are single points on the r²SCAN+rVV10 structures and lattice, and of those only rev-vdW-DF2 has dispersion. The cell keeps the untreated lattice, so a modified layer can be strained. Energies have no zero-point, thermal or spin–orbit terms, and none is a barrier. These values haven't been checked against measurements. A rebuilt layer's shift of levels depends on the structure that its search ended in, which all the methods share. In 76 such layers a second search moved it by a mean 22% (0.24 eV) in r²SCAN+rVV10, and by up to 2 eV, with a change of sign. It moved 78 plain overlayers' shifts by a mean 4%, and seven of those by 0.05 to 0.5 eV."], "members": [{"member": "0.7 per nm², or 1/7 for each (1×1) cell of the unreconstructed face", "r²SCAN+rVV10": -0.13, "RPBE": -0.12, "rev-vdW-DF2": -0.13, "HSE06": -0.13}, {"member": "1.4 per nm², or 2/7 for each (1×1) cell of the unreconstructed face", "r²SCAN+rVV10": -0.22, "RPBE": -0.2, "rev-vdW-DF2": -0.23, "HSE06": -0.23}, {"member": "2.8 per nm², or 4/7 for each (1×1) cell of the unreconstructed face", "r²SCAN+rVV10": -0.22, "RPBE": -0.18, "rev-vdW-DF2": -0.24, "HSE06": -0.23}, {"member": "3.5 per nm², or 5/7 for each (1×1) cell of the unreconstructed face", "r²SCAN+rVV10": -0.59, "RPBE": -0.52, "rev-vdW-DF2": -0.6, "HSE06": -0.61}, {"member": "4.9 per nm², or 1 for each (1×1) cell of the unreconstructed face", "r²SCAN+rVV10": -0.66, "RPBE": -0.58, "rev-vdW-DF2": -0.66, "HSE06": -0.69}, {"member": "7.0 per nm², or 10/7 for each (1×1) cell of the unreconstructed face", "r²SCAN+rVV10": -0.43, "RPBE": -0.36, "rev-vdW-DF2": -0.45, "HSE06": -0.46}], "agreement": {"margin": 0.03, "all methods": {"on_each_member's_sign": {"agree": 6, "disagree": 0}, "on_each_pair's_order": {"agree": 14, "disagree": 0, "too_close_to_tell": 1}}, "RPBE against r²SCAN+rVV10": {"on_each_member's_sign": {"agree": 6, "disagree": 0}, "on_each_pair's_order": {"agree": 14, "disagree": 0, "too_close_to_tell": 1}, "mean_difference": 0.0483, "mean_absolute_difference_as_percent_of_the_mean_size": 12.9, "mean_absolute_difference_in_changes_between_members_as_percent_of_their_mean_size": 13.4}, "rev-vdW-DF2 against r²SCAN+rVV10": {"on_each_member's_sign": {"agree": 6, "disagree": 0}, "on_each_pair's_order": {"agree": 14, "disagree": 0, "too_close_to_tell": 1}, "mean_difference": -0.01, "mean_absolute_difference_as_percent_of_the_mean_size": 2.7, "mean_absolute_difference_in_changes_between_members_as_percent_of_their_mean_size": 4.0}, "HSE06 against r²SCAN+rVV10": {"on_each_member's_sign": {"agree": 6, "disagree": 0}, "on_each_pair's_order": {"agree": 14, "disagree": 0, "too_close_to_tell": 1}, "mean_difference": -0.0167, "mean_absolute_difference_as_percent_of_the_mean_size": 4.4, "mean_absolute_difference_in_changes_between_members_as_percent_of_their_mean_size": 5.5}}}, {"quantity": "the energy to take off H₂O(g), in eV", "methods_and_checks": ["r²SCAN+rVV10. Each value is one local removal from the lowest structure that a search found, with ligands from within 5 Å. What stays behind was only relaxed, so a value is an upper bound, and can jump by several eV between members with the atom that was within reach and how well its hole heals. All the methods share those structures, so their agreement doesn't make such a jump a trend in etching. None has been checked against a measurement. RPBE, rev-vdW-DF2 and HSE06 are single points on the r²SCAN+rVV10 structures and lattice, and of those only rev-vdW-DF2 has dispersion. The cell keeps the untreated lattice, so a modified layer can be strained. Energies have no zero-point, thermal or spin–orbit terms, and none is a barrier."], "members": [{"member": "1.4 per nm², or 2/7 for each (1×1) cell of the unreconstructed face", "note": "Bonds cut: 2 Si–O and 2 O–H. It had none of its 2 ligands, and took 2 from other atoms. With the rest in its lowest known form it would be 1.75 eV in r²SCAN+rVV10.", "r²SCAN+rVV10": 4.97, "RPBE": 4.81, "rev-vdW-DF2": 4.74, "HSE06": 4.94}, {"member": "2.8 per nm², or 4/7 for each (1×1) cell of the unreconstructed face", "note": "Bonds cut: 2 Si–O and 2 O–H. It had none of its 2 ligands, and took 2 from other atoms. With the rest in its lowest known form it would be 1.93 eV in r²SCAN+rVV10.", "r²SCAN+rVV10": 2.22, "RPBE": 2.08, "rev-vdW-DF2": 2.15, "HSE06": 2.13}, {"member": "3.5 per nm², or 5/7 for each (1×1) cell of the unreconstructed face", "note": "Bonds cut: 1 O–H and 1 Si–O. It had 1 of its 2 ligands, and took 1 from other atoms.", "r²SCAN+rVV10": 1.53, "RPBE": 0.76, "rev-vdW-DF2": 1.34, "HSE06": 1.22}, {"member": "4.9 per nm², or 1 for each (1×1) cell of the unreconstructed face", "note": "Bonds cut: 1 O–H and 1 Si–O. It had 1 of its 2 ligands, and took 1 from other atoms.", "r²SCAN+rVV10": 1.07, "RPBE": 0.3, "rev-vdW-DF2": 0.9, "HSE06": 0.74}, {"member": "7.0 per nm², or 10/7 for each (1×1) cell of the unreconstructed face", "note": "Bonds cut: 1 Si–O and 1 Cl–H. It had 1 of its 2 ligands, and took 1 from other atoms.", "r²SCAN+rVV10": 0.85, "RPBE": 0.64, "rev-vdW-DF2": 0.81, "HSE06": 0.71}], "agreement": {"margin": 0.03, "all methods": {"on_each_member's_sign": {"agree": 5, "disagree": 0}, "on_each_pair's_order": {"agree": 9, "disagree": 1}}, "RPBE against r²SCAN+rVV10": {"on_each_member's_sign": {"agree": 5, "disagree": 0}, "on_each_pair's_order": {"agree": 9, "disagree": 1}, "mean_difference": -0.41, "mean_absolute_difference_as_percent_of_the_mean_size": 19.3, "mean_absolute_difference_in_changes_between_members_as_percent_of_their_mean_size": 19.9}, "rev-vdW-DF2 against r²SCAN+rVV10": {"on_each_member's_sign": {"agree": 5, "disagree": 0}, "on_each_pair's_order": {"agree": 10, "disagree": 0}, "mean_difference": -0.14, "mean_absolute_difference_as_percent_of_the_mean_size": 6.6, "mean_absolute_difference_in_changes_between_members_as_percent_of_their_mean_size": 5.3}, "HSE06 against r²SCAN+rVV10": {"on_each_member's_sign": {"agree": 5, "disagree": 0}, "on_each_pair's_order": {"agree": 9, "disagree": 0, "too_close_to_tell": 1}, "mean_difference": -0.18, "mean_absolute_difference_as_percent_of_the_mean_size": 8.5, "mean_absolute_difference_in_changes_between_members_as_percent_of_their_mean_size": 8.7}}}]}